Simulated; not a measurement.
{"material": "amorphous Si₇₁Al₂₉ oxynitride with 37% N", "family": "silicate, aluminate and oxynitride glasses", "design": {"Al": 29, "Mg": 0, "Sr": 0, "La": 0, "Y": 0, "Sc": 0, "Ta": 0, "Ti": 0, "nitrogen": 37}, "nominal_atomic_percent": {"Si": 27.68, "Al": 11.3, "O": 38.44, "N": 22.58}, "method": "One small cell of this glass, which a learned potential quenched from the melt. r²SCAN in the DFT code relaxed the atoms without spin, in a cell whose volume the potential had set, and HSE06 was run on the result. A gap lies between a cell's highest filled and lowest empty levels at Γ, so tail and defect states count. The formation energy is from the elements' crystals and O₂ and N₂ molecules, with no correction. The quench is many orders of magnitude faster than any real melt's, and the glass has no hydrogen or pores, so a deposited film may be denser or lighter. This composition may crystallise, unmix or lose nitrogen when it is really melted.", "check_against_measurements": "None of these values has been checked against measurements.", "atoms_in_the_cell": {"Al": 9, "N": 17, "O": 30, "Si": 21}, "shows_crystalline_order": false, "formation_energy_ev_per_atom": -2.182, "r2scan_gap_ev": 3.332, "hse06_gap_ev": 4.219, "relaxation": {"converged": true, "steps": 6, "energy_change_ev": -0.133, "largest_force_left_ev_per_angstrom": 0.035}, "structure_from_the_learned_potential": {"cubic_cell_side_angstrom": 9.785, "positions_angstrom": {"Al": [[1.514, 4.734, 1.663], [8.909, 2.02, 1.55], [2.401, 3.102, 6.099], [1.073, 2.009, 3.266], [6.304, 9.594, 7.944], [4.765, 5.118, 6.449], [6.821, 1.959, 9.437], [1.862, 1.264, 0.407], [8.752, 9.38, 3.748]], "N": [[0.968, 6.513, 1.497], [8.907, 8.572, 0.765], [1.029, 5.54, 4.362], [7.381, 8.024, 7.636], [8.878, 7.626, 3.326], [2.886, 8.852, 6.455], [2.693, 0.072, 9.023], [8.416, 9.55, 5.533], [0.2, 9.105, 7.853], [2.958, 2.528, 9.482], [3.511, 1.785, 6.759], [1.151, 2.906, 4.795], [6.947, 3.411, 8.303], [5.654, 0.061, 6.231], [4.691, 0.201, 1.606], [2.541, 5.08, 0.204], [3.616, 0.096, 4.278]], "O": [[5.01, 6.735, 6.946], [6.178, 5.931, 9.188], [3.548, 7.463, 1.015], [1.268, 8.376, 4.277], [3.269, 4.737, 2.779], [6.068, 4.63, 2.87], [7.212, 1.115, 1.248], [8.585, 4.227, 3.666], [3.445, 4.551, 5.393], [6.236, 8.197, 1.629], [9.481, 7.133, 5.996], [6.866, 0.248, 3.627], [7.193, 2.179, 5.664], [0.732, 3.161, 1.91], [7.864, 3.384, 1.286], [7.772, 0.634, 8.653], [5.29, 8.375, 8.995], [5.194, 3.776, 0.688], [0.076, 1.213, 0.213], [5.309, 1.181, 8.781], [9.385, 1.077, 3.003], [8.105, 5.915, 1.58], [2.031, 7.314, 8.619], [4.427, 2.451, 2.953], [2.249, 1.113, 2.211], [8.873, 4.079, 6.224], [3.395, 6.97, 4.34], [6.273, 4.541, 5.961], [1.868, 4.027, 7.461], [4.37, 4.372, 8.088]], "Si": [[4.79, 8.437, 0.81], [7.658, 4.598, 2.366], [6.976, 0.606, 5.354], [1.933, 8.799, 7.919], [6.358, 9.784, 2.072], [9.746, 4.152, 4.838], [3.786, 0.941, 2.811], [4.747, 3.904, 2.282], [9.125, 9.581, 9.285], [2.784, 4.028, 8.767], [2.786, 8.436, 4.806], [2.747, 5.485, 4.222], [6.066, 7.121, 8.083], [0.213, 7.092, 4.449], [8.786, 8.416, 6.756], [7.35, 3.54, 6.589], [4.009, 0.37, 5.966], [3.668, 1.388, 8.454], [2.216, 6.726, 0.332], [5.769, 4.384, 9.045], [9.161, 7.202, 1.67]]}}, "structure_relaxed_by_dft": {"cubic_cell_side_angstrom": 9.785, "positions_angstrom": {"Al": [[1.481, 4.748, 1.61], [8.899, 2.008, 1.539], [2.39, 3.102, 6.124], [1.071, 2.039, 3.259], [6.285, 9.551, 7.92], [4.777, 5.134, 6.45], [6.789, 1.891, 9.398], [1.836, 1.291, 0.381], [8.758, 9.382, 3.752]], "N": [[0.922, 6.507, 1.449], [8.885, 8.564, 0.748], [1.05, 5.553, 4.394], [7.365, 7.999, 7.594], [8.893, 7.627, 3.336], [2.889, 8.866, 6.444], [2.652, 0.094, 8.996], [8.415, 9.557, 5.533], [0.192, 9.084, 7.845], [2.945, 2.546, 9.47], [3.489, 1.783, 6.76], [1.154, 2.902, 4.806], [6.95, 3.362, 8.321], [5.647, 0.079, 6.207], [4.695, 0.195, 1.606], [2.58, 5.107, 0.211], [3.612, 0.111, 4.266]], "O": [[4.962, 6.739, 6.99], [6.23, 5.902, 9.173], [3.502, 7.504, 1.033], [1.295, 8.368, 4.275], [3.286, 4.737, 2.784], [6.07, 4.617, 2.928], [7.194, 1.106, 1.221], [8.608, 4.267, 3.708], [3.477, 4.544, 5.388], [6.213, 8.182, 1.638], [9.498, 7.135, 5.996], [6.88, 0.257, 3.608], [7.208, 2.194, 5.666], [0.732, 3.169, 1.894], [7.869, 3.386, 1.372], [7.749, 0.597, 8.616], [5.298, 8.353, 9.007], [5.216, 3.778, 0.708], [0.048, 1.216, 0.184], [5.275, 1.14, 8.761], [9.397, 1.082, 2.99], [8.085, 5.915, 1.598], [2.027, 7.312, 8.6], [4.428, 2.449, 2.95], [2.231, 1.11, 2.205], [8.906, 4.081, 6.261], [3.423, 6.961, 4.348], [6.321, 4.589, 6.028], [1.895, 4.077, 7.463], [4.403, 4.356, 8.088]], "Si": [[4.775, 8.427, 0.817], [7.666, 4.611, 2.414], [6.98, 0.62, 5.355], [1.922, 8.79, 7.908], [6.354, 9.768, 2.068], [9.77, 4.164, 4.867], [3.771, 0.94, 2.78], [4.759, 3.913, 2.3], [9.116, 9.558, 9.269], [2.817, 4.059, 8.77], [2.804, 8.428, 4.805], [2.767, 5.478, 4.229], [6.077, 7.093, 8.083], [0.232, 7.103, 4.458], [8.783, 8.404, 6.744], [7.378, 3.539, 6.603], [4.003, 0.385, 5.956], [3.638, 1.397, 8.448], [2.193, 6.741, 0.312], [5.791, 4.365, 9.055], [9.134, 7.214, 1.673]]}}, "run_times": ["a learned potential's quench at 7 K/ps in LAMMPS, 4 melts to a run, 4 runs (400 to 403 atoms): 3,351 to 3,750 s each on 4 vCPUs (Intel Xeon).", "a learned potential's quench of 6 small cells in LAMMPS (82 atoms): 225 s on 4 vCPUs (AMD EPYC).", "r²SCAN relaxation, 6 runs (77 to 82 atoms): 11 to 77 s each on 16 vCPUs (AMD EPYC, Intel Xeon).", "r²SCAN single point, 6 runs (77 to 82 atoms): 6 to 16 s each on 16 vCPUs (AMD EPYC, Intel Xeon).", "HSE06 single point, 6 runs (77 to 82 atoms): 12 to 22 s each on 16 vCPUs (AMD EPYC, Intel Xeon)."]}